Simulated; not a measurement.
{"material": "P6/mmm LaCu₂(0001) on Pnma Sb₂S₃(100)", "family": "metals on semiconductors and insulators", "design": {"substrate": "Sb2S3", "film": "LaCu2", "fit": 1}, "method": "One abrupt interface between two stoichiometric slabs in vacuum, at 0 K, with the film strained to the substrate. Indices are on the axes of each space group's standard setting. Each crystal was relaxed beforehand in r²SCAN+rVV10 in VASP. The learned potential PET-MAD ranked its faces and endings, and with D3 chose the arrangement, and but for magnetic metals and some other magnets set the film's thinning and inner displacements and each slab's far face, which DFT holds as they are. r²SCAN+rVV10 in our DFT code (PAW, 480 eV, dipole correction) relaxed up to 6 Å on each side of the interface, and the same atoms of each slab alone, for up to three pairs of endings. The values are those of the pair with the highest work of separation less the cost of its two cuts, which is the potential's less what the bare slabs gain in DFT. Band edges are those of the unstrained bulk crystals in HSE06, plus any spin–orbit shift from r²SCAN in VASP, lined up by the atoms' potentials in each slab's middle, and followed to the interface along any field there.", "check_against_measurements": {"summary": "The barriers were compared with published measurements on 249 pairs, whatever face was measured and with a pair's two barriers related by its measured gap, and were 0.45 eV off for electrons and 0.53 for holes (root mean square), with the largest misses on wide gaps. Their differences between two substrates under one metal beat predicting none, though for electrons only narrowly without the gaps of over 5 eV, but those between two metals on one substrate didn't: they were 0.44 eV off against 0.38, though 70% of those measured at 0.2 eV or more had the right sign. The works were compared with those of 62 pairs, mostly from liquid drops on ceramics or glass and then raised by 28% (the median by which the solid metals' calculated surface energies exceed their liquids' measured surface tensions), and were 0.76 J/m² too high on average, most of all on nitrides, SiC and diamond, and their differences were worse than predicting none (1.04 against 0.54 J/m²). The dipole is unchecked. Where two metals' barriers were calculated to differ by 0.65 eV or more, the measured difference was typically a third of that, so a ranking of metals is the calculation's, and may not hold in real contacts. The 25 electron barriers that were calculated at 0.6 eV or less, with 1.5 eV or more for holes, were 0.5 eV too low on average. About a fifth of the library was added after this comparison: most of its magnets, ordered alloys and semimetals, every crystal of over 24 atoms, and those with Pr, Nd or a noble gas. Eleven electron barriers with those metals, seven of them Cr's, were then 0.77 eV off, or 0.43 without Cr on BN, which was 2.2 eV too low. Three more were stopped unfinished.", "properties": {"electron barrier": {"bar": "missed, with an error in a change of substrate of 0.63 eV, against a bar of 0.40 and 1.31 for predicting no change", "least_change_taken_as_resolved": "0.65 eV"}, "hole barrier": {"bar": "missed, with an error in a change of substrate of 0.80 eV, against a bar of 0.40 and 1.71 for predicting no change", "least_change_taken_as_resolved": "0.8 eV"}}, "failed": {"a barrier's change between two metals on one substrate": "an error of 0.44 eV, against a bar of 0.40 and 0.38 for predicting no change", "work of separation": "an error in a change of 1.04 J/m², against a bar of 0.45 and 0.54 for predicting no change"}}, "known_limit": "Against measurements of liquid metals on crystals with a gap, this method's works of separation did worse than predicting no change. They are those of ideal, clean faces, and can be many times the measured ones, above all on diamond, SiC and nitrides.", "warnings": ["Nothing tests how far the two crystals would react in time, or whether this interface could be grown. Other faces, endings or oxygen contents can give very different values."], "caution": "Some of these results are doubtful; see the notes after them.", "substrate": {"formula": "Sb2S3", "space_group": "Pnma", "lattice_lengths_A": [11.443, 3.839, 11.22], "face": "(100)", "cells_in_the_ending": 1, "outer_planes_before_relaxing": "S, SbS at 0.8 Å, SbS at 1.9 Å, SbS at 2.8 Å", "on_the_relaxed_bare_face": "each element's outermost atom lies at a depth of 0.0 Å for S and 0.7 Å for Sb", "hse06_gap_eV": 1.78, "r2scan_rvv10_gap_without_spin_orbit_coupling_eV": 1.47, "spin_orbit_coupling_included": true, "bare_ionisation_energy_eV": 5.79, "bare_electron_affinity_eV": 4.0}, "film": {"formula": "LaCu2", "space_group": "P6/mmm", "lattice_lengths_A": [4.283, 4.283, 3.848], "face": "(0001)", "cells_in_the_ending": 1, "outer_planes_before_relaxing": "La, Cu₂ at 1.9 Å", "on_the_relaxed_bare_face": "each element's outermost atom lies at a depth of 0.0 Å for La and 1.5 Å for Cu", "note": "The lattice lengths are the unstrained crystal's, and the bare levels the strained film's.", "bare_work_function_eV": 2.73}, "fit": "5 cells of LaCu₂(0001) on 2 of Sb₂S₃(100), with [1-100] along [010], in 86.1 Å² and 125 atoms; the film is strained by +4.8% and +3.5% in the plane and −6.0% along its normal", "values": {"electron_barrier_eV": 0.92, "hole_barrier_eV": 0.87, "work_of_separation_J_per_m2": 2.69, "shortest_distance_across_A": 2.24, "interface_dipole_eV": -2.19}, "standard_errors": {}, "definitions": {"electron_barrier_eV": "The substrate's conduction edge less the Fermi level.", "hole_barrier_eV": "The Fermi level less the substrate's valence edge.", "work_of_separation_J_per_m2": "The energy to part the interface into two relaxed slabs, with the film still strained.", "shortest_distance_across_A": "The shortest distance between an atom of the substrate and one of the film.", "interface_dipole_eV": "How far joining raises the film's levels against the substrate's, from where a common vacuum level puts them."}, "search": ["the learned potential PET-MAD, with D3's dispersion, relaxed 32 placings of 2 pairs of endings, and has a work of separation of 2.70 J/m² for this one", "Sb₂S₃ ends, before relaxing and in one cell of its face, in S, SbS at 0.8 Å, SbS at 1.9 Å, SbS at 2.8 Å", "LaCu₂ ends, before relaxing and in one cell of its face, in La, Cu₂ at 1.9 Å"], "other_endings": [], "bonding": "shortest distance across 2.24 Å (Cu–S, the film's atom first); contacts within 1.17 times their covalent radii and 0.7 Å of both atoms' shortest: Cu–S 4.6 per nm² at 2.24–2.39 Å, La–S 13.9 per nm² at 2.72–3.04 Å, Cu–Sb 2.3 per nm² at 2.78–2.83 Å, La–Sb 7.0 per nm² at 3.14–3.33 Å", "structure": {"cell_A": [[-7.678, 0.0, 0.0], [-3.839, -11.22, 0.0], [0.0, 0.0, 46.08]], "symbols": "S Sb S S Sb Sb S S Sb S S Sb S S Sb Sb S S Sb S S Sb S S Sb Sb S S Sb S S Sb S S Sb Sb S S Sb S S Sb S S Sb Sb S S Sb S S Sb S S Sb Sb S S Sb S S Sb S S Sb Sb S S Sb S S Sb S S Sb Sb S S Sb S Cu Cu La Cu Cu La Cu Cu La Cu Cu La Cu Cu La Cu Cu La Cu Cu La Cu Cu La Cu Cu La Cu Cu La Cu Cu La Cu Cu La Cu Cu La Cu Cu La Cu Cu La", "substrate_atoms": 80, "positions_from_the_learned_potential_A": [[-6.73, -9.14, 6.98], [-4.81, -10.79, 7.67], [-4.81, -6.27, 7.72], [-6.72, -1.45, 8.79], [-6.73, -7.39, 8.9], [-4.8, -3.62, 9.65], [-4.8, -9.91, 9.94], [-6.72, -4.97, 10.69], [-6.73, -0.42, 11.03], [-4.8, -2.2, 11.7], [-6.72, -7.75, 12.71], [-4.8, -6.0, 13.36], [-4.8, -10.54, 13.63], [-6.72, -4.24, 14.48], [-6.72, -9.27, 14.72], [-4.8, -1.95, 15.38], [-4.8, -6.98, 15.62], [-6.72, -0.68, 16.47], [-6.72, -5.22, 16.74], [-4.8, -3.47, 17.4], [-6.72, -9.08, 18.43], [-4.8, -10.83, 19.08], [-4.8, -6.29, 19.35], [-6.72, -1.37, 20.2], [-6.72, -7.56, 20.45], [-4.8, -3.66, 21.1], [-4.8, -9.85, 21.35], [-6.72, -4.93, 22.19], [-6.72, -0.39, 22.47], [-4.8, -2.14, 23.12], [-6.52, -7.7, 24.24], [-4.62, -5.98, 24.94], [-4.87, -10.52, 25.11], [-6.74, -4.22, 25.73], [-6.59, -8.98, 26.33], [-4.34, -1.23, 26.6], [-4.64, -7.01, 27.22], [-9.24, -9.44, 29.04], [-7.07, -4.37, 28.12], [-4.82, -2.49, 30.52], [-10.57, -9.14, 6.98], [-8.65, -10.79, 7.67], [-8.65, -6.27, 7.72], [-2.88, -1.45, 8.79], [-2.89, -7.39, 8.9], [-8.64, -3.62, 9.65], [-8.64, -9.91, 9.94], [-2.88, -4.97, 10.69], [-2.89, -0.42, 11.03], [-0.97, -2.2, 11.7], [-2.88, -7.75, 12.71], [-8.64, -6.0, 13.36], [-8.64, -10.54, 13.63], [-2.88, -4.24, 14.48], [-10.56, -9.27, 14.72], [-0.96, -1.95, 15.38], [-8.64, -6.98, 15.62], [-2.88, -0.68, 16.47], [-2.88, -5.22, 16.74], [-8.64, -3.47, 17.4], [-10.56, -9.08, 18.43], [-8.64, -10.83, 19.08], [-8.64, -6.29, 19.35], [-2.88, -1.37, 20.2], [-2.88, -7.56, 20.45], [-8.64, -3.66, 21.1], [-8.64, -9.85, 21.35], [-2.88, -4.93, 22.19], [-2.88, -0.39, 22.47], [-0.96, -2.14, 23.12], [-2.89, -7.79, 24.13], [-8.52, -5.83, 24.76], [-8.48, -10.4, 25.19], [-2.61, -4.28, 25.94], [-10.43, -8.97, 26.28], [-1.48, -1.38, 26.41], [-8.6, -7.18, 26.89], [-6.12, -8.08, 30.07], [-2.26, -4.0, 28.4], [-0.84, -0.23, 28.69], [-6.92, -9.33, 39.1], [-1.8, -0.35, 39.1], [-4.36, -9.33, 37.53], [-6.92, -9.33, 35.71], [-1.81, -0.35, 35.71], [-4.41, -9.26, 34.04], [-6.86, -9.34, 32.05], [-1.72, -0.35, 32.24], [-3.83, -9.51, 30.52], [-6.92, -0.35, 39.1], [-5.64, -2.59, 39.1], [-4.36, -0.35, 37.53], [-6.92, -0.36, 35.71], [-5.65, -2.6, 35.71], [-4.21, -0.37, 33.89], [-6.9, -0.33, 32.71], [-5.71, -2.64, 32.62], [-3.51, -0.09, 29.64], [-6.92, -4.84, 39.1], [-5.64, -7.08, 39.1], [-4.36, -4.84, 37.53], [-6.92, -4.84, 35.71], [-5.65, -7.09, 35.71], [-4.34, -4.91, 33.91], [-6.96, -4.89, 32.15], [-5.63, -7.09, 32.17], [-4.7, -5.39, 29.96], [-3.08, -2.59, 39.1], [-1.8, -4.84, 39.1], [-8.2, -2.6, 37.53], [-3.08, -2.6, 35.71], [-1.81, -4.84, 35.71], [-8.34, -2.69, 34.0], [-2.97, -2.56, 31.88], [-1.83, -4.79, 31.96], [-7.76, -2.34, 30.42], [-3.08, -7.08, 39.1], [-9.47, -9.32, 39.1], [-8.2, -7.09, 37.53], [-3.08, -7.09, 35.71], [-9.48, -9.33, 35.71], [-8.19, -7.03, 33.9], [-3.03, -7.03, 32.14], [-9.35, -9.31, 32.48], [-8.55, -6.82, 29.84]], "relaxed_positions_A": [[-6.73, -9.14, 6.98], [-4.81, -10.79, 7.67], [-4.81, -6.27, 7.72], [-6.72, -1.45, 8.79], [-6.73, -7.39, 8.9], [-4.8, -3.62, 9.65], [-4.8, -9.91, 9.94], [-6.72, -4.97, 10.69], [-6.73, -0.42, 11.03], [-4.8, -2.2, 11.7], [-6.72, -7.75, 12.71], [-4.8, -6.0, 13.36], [-4.8, -10.54, 13.63], [-6.72, -4.24, 14.48], [-6.72, -9.27, 14.72], [-4.8, -1.95, 15.38], [-4.8, -6.98, 15.62], [-6.72, -0.68, 16.47], [-6.72, -5.22, 16.74], [-4.8, -3.47, 17.4], [-6.72, -9.08, 18.43], [-4.8, -10.83, 19.08], [-4.8, -6.29, 19.35], [-6.72, -1.37, 20.2], [-6.72, -7.56, 20.45], [-4.8, -3.66, 21.1], [-4.8, -9.85, 21.35], [-6.72, -4.93, 22.19], [-6.72, -0.39, 22.47], [-4.8, -2.14, 23.12], [-6.63, -7.78, 24.18], [-4.52, -5.86, 24.96], [-4.87, -10.59, 25.08], [-6.78, -4.22, 25.84], [-6.66, -9.0, 26.23], [-4.25, -1.43, 26.6], [-4.71, -7.05, 27.19], [-9.12, -9.65, 29.06], [-7.21, -4.3, 28.23], [-4.66, -2.7, 31.24], [-10.57, -9.14, 6.98], [-8.65, -10.79, 7.67], [-8.65, -6.27, 7.72], [-2.88, -1.45, 8.79], [-2.89, -7.39, 8.9], [-8.64, -3.62, 9.65], [-8.64, -9.91, 9.94], [-2.88, -4.97, 10.69], [-2.89, -0.42, 11.03], [-0.97, -2.2, 11.7], [-2.88, -7.75, 12.71], [-8.64, -6.0, 13.36], [-8.64, -10.54, 13.63], [-2.88, -4.24, 14.48], [-10.56, -9.27, 14.72], [-0.96, -1.95, 15.38], [-8.64, -6.98, 15.62], [-2.88, -0.68, 16.47], [-2.88, -5.22, 16.74], [-8.64, -3.47, 17.4], [-10.56, -9.08, 18.43], [-8.64, -10.83, 19.08], [-8.64, -6.29, 19.35], [-2.88, -1.37, 20.2], [-2.88, -7.56, 20.45], [-8.64, -3.66, 21.1], [-8.64, -9.85, 21.35], [-2.88, -4.93, 22.19], [-2.88, -0.39, 22.47], [-0.96, -2.14, 23.12], [-2.89, -7.8, 24.15], [-8.56, -5.81, 24.77], [-8.56, -10.57, 25.25], [-2.72, -4.41, 25.91], [-10.44, -9.01, 26.28], [-1.4, -1.43, 26.37], [-8.63, -7.21, 26.91], [-6.09, -8.22, 30.02], [-2.11, -3.71, 29.25], [-0.69, -0.21, 28.65], [-6.96, -9.2, 39.13], [-1.84, -0.23, 39.13], [-4.4, -9.21, 37.56], [-6.96, -9.21, 35.74], [-1.85, -0.23, 35.74], [-4.49, -9.05, 34.07], [-6.89, -9.27, 32.01], [-1.56, -0.2, 32.26], [-3.71, -9.46, 30.54], [-6.96, -0.23, 39.13], [-5.68, -2.47, 39.13], [-4.4, -0.23, 37.56], [-6.96, -0.23, 35.74], [-5.69, -2.48, 35.74], [-4.09, -0.31, 33.77], [-6.88, -0.16, 33.06], [-5.91, -2.59, 33.2], [-3.33, -0.29, 29.58], [-6.96, -4.71, 39.13], [-5.68, -6.96, 39.13], [-4.4, -4.72, 37.56], [-6.96, -4.72, 35.74], [-5.69, -6.96, 35.74], [-4.24, -4.89, 33.74], [-6.89, -4.84, 32.16], [-5.66, -7.0, 32.02], [-4.7, -5.54, 29.67], [-3.12, -2.47, 39.13], [-1.84, -4.71, 39.13], [-8.24, -2.47, 37.56], [-3.12, -2.48, 35.74], [-1.85, -4.72, 35.74], [-8.48, -2.57, 34.16], [-2.49, -2.44, 31.76], [-1.67, -4.76, 31.78], [-7.36, -2.1, 30.59], [-3.12, -6.96, 39.13], [-9.52, -9.2, 39.13], [-8.24, -6.96, 37.56], [-3.12, -6.96, 35.74], [-9.53, -9.21, 35.74], [-8.17, -6.86, 33.92], [-2.98, -6.98, 32.04], [-9.35, -9.2, 32.64], [-8.51, -6.93, 29.76]], "largest_force_eV_per_A": 0.028}, "notes_on_the_results": {"warnings": ["The joined cell has rearranged, moving an atom of S in Sb₂S₃ by 4.3 Å and an atom of La in LaCu₂ by 1.3 Å, and another search could end elsewhere.", "The crystals have begun to react or mix, and the values include that. These atoms have lost at least half of their shortest bonds to their own crystal, and are bonded to the other: 2 Sb of Sb₂S₃ (from S to La), 2 S of Sb₂S₃ (from Sb to La), 2 S of Sb₂S₃ (from Sb to Cu), 1 Sb of Sb₂S₃ (from S to Cu) and 1 La of LaCu₂ (from Cu to S).", "In the joined cell, through much of the slab of LaCu₂, some distances between neighbours have changed by about 0.7 Å beyond any strain, so it may no longer have the structure that is named."]}, "run_times": ["structure search with the learned potential PET-MAD and D3 (125 atoms): 241 s on 16 vCPUs (Intel Xeon).", "r²SCAN+rVV10 potentials and edges of a bulk crystal in our DFT code (20 atoms): 6 s on 16 vCPUs (AMD EPYC).", "HSE06 band edges of a bulk crystal in our DFT code (20 atoms): 18 s on 16 vCPUs (AMD EPYC).", "r²SCAN+rVV10 relaxation of a slab in our DFT code, 2 runs (80 to 125 atoms): 107 to 349 s each on 16 vCPUs (Intel Xeon).", "r²SCAN+rVV10 single point of a slab in our DFT code (125 atoms): 263 s on 60 vCPUs (AMD EPYC).", "r²SCAN+rVV10 single point of a slab in our DFT code (80 atoms): 201 s on 16 vCPUs (Intel Xeon).", "r²SCAN+rVV10 relaxation of a slab in our DFT code (45 atoms): 160 s on 16 vCPUs (Intel Xeon).", "r²SCAN+rVV10 single point of a slab in our DFT code (45 atoms): 313 s on 16 vCPUs (AMD EPYC)."]}